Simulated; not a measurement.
{"formula": "Sr3Ge5", "space_group": "Cmcm", "property": "Bader charges", "method": {"name": "r²SCAN, with Bader's analysis of the density", "program": "our DFT code", "known_error": "In our tests on over 100 crystals, our DFT code's and VASP's mean charges of an element differed by 0.01 e in the median, and by about 0.3 e at most, in perchlorates, where our DFT code's match a calculation with all the electrons."}, "notes": ["Sites are numbered by element in the order of the structure's list, and are given only where an element's atoms differ by 0.05 e or more.", "A Bader charge is not an oxidation state: in a salt it's usually smaller, and in an alloy it also counts how the atoms share the space.", "Our own script averages the atoms' charges, and gives any maximum of the density on a bond between two like atoms of a non-metal or metalloid to those atoms.", "Electrons between the atoms, as in an electride, count as an atom's unless the density has a maximum there."], "structure": {"cell": {"a": 9.997, "b": 8.202, "c": 10.049}, "sites": [["Sr", "4c", 0, 0.1578, 0.25], ["Sr", "8e", 0.2932, 0, 0], ["Ge", "4c", 0, 0.5672, 0.25], ["Ge", "8f", 0, 0.1954, 0.5648], ["Ge", "8g", 0.1856, 0.7893, 0.25]], "relaxed_in": "r²SCAN", "starting_structure": "a guess, made by putting other elements into another crystal's structure, and relaxing or resizing it with learned potentials"}, "values": {"mean_charges_e": {"Sr": 1.34, "Ge": -0.81}, "charges_of_unlike_sites_e": {"Ge1": -0.66, "Ge2": -0.83, "Ge3": -0.86}, "mean_basin_volumes_Å3": {"Sr": 20.2, "Ge": 29.1}}, "ground_state": {"method": "r²SCAN", "program": "our DFT code", "energy_above_hull_meV_per_atom": 35, "magnetic_order": "none"}, "notes_on_the_results": {"notes": ["The remaining notes are on the crystal's structure and ground state.", "Another structure of this formula, one built by analogy with a form of Yb₃Ge₅, in space group P-62m, lies 17 meV per atom below the crystal."]}, "run_times": {"this_property": ["Our DFT code, r²SCAN single point with Bader charges (16 atoms, 216 k-points): 28 s on 16 vCPUs (AMD EPYC)."]}}